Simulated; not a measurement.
{"formula": "Ca3Co(CN)3", "space_group": "P6_3/m", "property": "lattice thermal conductivity", "of": {"temperature_K": 300}, "method": {"name": "the phonons' Boltzmann equation with three-phonon, four-phonon and isotope scattering, and wave-like tunnelling between branches, on forces from r²SCAN", "program": "The DFT code, and phono3py 4.13, with our own scripts for the force constants, the four-phonon rates and the isotopes' scattering", "known_error": "In our test of r²SCAN near 300 K on 44 crystals that are bonded in three dimensions, it lay typically 13% above single crystals' measured values and 50% above polycrystals', and one in ten was off by a factor of 2. Our first tests had four-phonon rates from the quartic constants alone. With this record's method, on r²SCAN's or r²SCAN+rVV10's forces from the DFT code, 68 crystals' conductivities near 300 K lay a median of 12% above their measured values, and missed them by a factor of 1.3 on average. Most of those have no molecular ion."}, "notes": ["The crystal is taken as perfectly ordered, and any mixing of its elements on one kind of site, as in a solid solution, would usually lower the conductivity, and greatly if their masses differ widely.", "The conductivity is a mean over directions, for the perfect lattice as it is at 0 K, whether or not that survives to this temperature.", "The force constants were fitted to the forces in 70 randomly displaced supercells, with Born charges found by perturbation theory with r²SCAN.", "The strongest bonds set the cubic forces' share, which says little of a loosely held atom.", "The carriers' medians are weighted by the heat that each mode carries, and that of the free path needn't be the product of the other two. These medians follow whichever modes still carry the heat, so more scattering can raise them.", "The carriers' speed along a direction is only its part that way, and the figures that name no direction are of the mean.", "Branches are counted from the lowest at each wavevector.", "The phonons' mesh has 225 wavevectors, and a listed mode's share of the heat is that of all its equivalent wavevectors together. The modes nearest Γ also stand for the longer waves that the mesh misses, so their shares, and those of the lowest frequencies, depend on the mesh.", "Tunnelling between branches is in the conductivity, and is left out of the shares of the heat and of the medians.", "Wavevectors q are in the reciprocal axes of the conventional cell.", "The remaining notes are on the crystal's structure and ground state.", "The gap in r²SCAN is typically 20 to 30% too narrow, by our tests."], "values": {"conductivity_W_per_m_K": 2.6, "conductivity_by_axis_W_per_m_K": {"a": null, "b": null, "c": 4.0}, "isotopically_pure_conductivity_W_per_m_K": 2.7, "conductivity_in_100_nm_grains_W_per_m_K": 2.1, "conductivity_by_axis_within_one_100_nm_grain_W_per_m_K": {"a": null, "b": null, "c": 3.1}, "frequency_below_which_heat_is_carried_in_100_nm_grains_cm-1": {"50%": 71, "90%": 196}, "percent_of_heat_by_the_lowest_three_branches_in_100_nm_grains": 52, "lattice_thermal_diffusivity_mm2_per_s": 1.3, "isochoric_heat_capacity_MJ_per_m3_K": 1.98, "heat_carriers": {"median_free_path_nm": 15, "median_speed_km_per_s": 2.8, "median_lifetime_ps": 4.2, "percent_of_heat_capacity_that_carries_half_the_heat": 1.1}, "heat_carriers_along_the_best_direction": {"median_speed_km_per_s": 2.3, "median_lifetime_ps": 3.7, "percent_of_heat_capacity_that_carries_half_the_heat": 1.0}, "heat_carriers_along_the_worst_direction": null, "frequency_below_which_heat_is_carried_cm-1": {"50%": 64, "90%": 180}, "percent_of_heat_by_frequency_cm-1": {"0 to 25": 12, "25 to 50": 28, "50 to 75": 23, "75 to 100": 11, "100 to 125": 6, "125 to 150": 5, "150 to 175": 6, "175 to 200": 4, "200 to 225": 2, "over 225": 5}, "percent_of_heat_by_branch": {"1": 20, "2": 31, "3": 11, "4": 8, "5": 2, "6": 2, "7 to 60": 27}, "modes_that_carry_the_most_heat": [{"branch": 2, "at": "q = (1/5, 0, 0)", "equivalent_wavevectors": 6, "frequency_cm-1": 28, "speed_km_per_s": 3.0, "lifetime_ps": 43, "percent_of_heat": 12.0}, {"branch": 2, "at": "q = (0, 0, 1/9)", "equivalent_wavevectors": 2, "frequency_cm-1": 22, "speed_km_per_s": 3.0, "lifetime_ps": 66, "percent_of_heat": 5.1}, {"branch": 1, "at": "q = (0, 0, 1/9)", "equivalent_wavevectors": 2, "frequency_cm-1": 22, "speed_km_per_s": 3.0, "lifetime_ps": 66, "percent_of_heat": 5.1}, {"branch": 4, "at": "q = (1/5, 0, 1/9)", "equivalent_wavevectors": 12, "frequency_cm-1": 70, "speed_km_per_s": 4.8, "lifetime_ps": 4.0, "percent_of_heat": 4.5}, {"branch": 2, "at": "q = (1/5, 0, 1/9)", "equivalent_wavevectors": 12, "frequency_cm-1": 49, "speed_km_per_s": 4.0, "lifetime_ps": 5.1, "percent_of_heat": 4.0}, {"branch": 3, "at": "q = (0, 0, 1/9)", "equivalent_wavevectors": 2, "frequency_cm-1": 53, "speed_km_per_s": 6.9, "lifetime_ps": 9.2, "percent_of_heat": 3.6}, {"branch": 1, "at": "q = (1/5, 0, 1/9)", "equivalent_wavevectors": 12, "frequency_cm-1": 31, "speed_km_per_s": 2.8, "lifetime_ps": 6.8, "percent_of_heat": 2.7}, {"branch": 2, "at": "q = (1/5, 1/5, 0)", "equivalent_wavevectors": 6, "frequency_cm-1": 48, "speed_km_per_s": 3.0, "lifetime_ps": 13, "percent_of_heat": 2.6}], "heat_capacity_weighted_anharmonic_linewidth_percent_of_frequency": 2.6, "cubic_forces_at_classical_thermal_displacements_percent_of_harmonic": 17, "four_phonon_percent_of_heat_carrying_phonons_scattering": 8, "tunnelling_percent_of_conductivity": 13}, "structure": {"cell": {"a": 8.342, "c": 5.039}, "sites": [["Ca", "6h", 0.3622, 0.0591, 0.25], ["Co", "2c", "1/3", "2/3", 0.25], ["C", "6h", 0.1417, 0.6953, 0.25], ["N", "6h", 0.0161, 0.7328, 0.25]], "relaxed_in": "r²SCAN", "starting_structure": "a guess, made by putting other elements into another crystal's structure, and relaxing or resizing it with learned potentials"}, "ground_state": {"method": "r²SCAN", "program": "dft", "energy_above_hull_meV_per_atom": 0, "magnetic_order": "none"}, "notes_on_the_results": {"notes": ["The isotopes' scattering is by Tamura's formula, with each atom's density of modes from our own sum over 16,666 wavevectors, in place of phono3py's widths.", "The four-phonon rates are our own sum of the golden rule. Beside the quartic constants, their amplitude has the cubic ones in second order, which cancel much of the quartic term where stiff bonds swing.", "Resonances, which the three-phonon rates already count, are subtracted from the four-phonon ones, and a rate that then falls below zero is set to zero.", "The values along a and b aren't settled, since in the relaxation-time approximation they change by 16% between a coarser mesh of phonons and this one.", "The conductivity would be 7% higher without four-phonon scattering, and 1% lower in the relaxation-time approximation.", "Our own correction for the longest sound waves, which phono3py's mesh samples poorly, gives 14% of the conductivity.", "The grains' walls are taken to scatter every phonon. The conductivity in grains includes 0.33 W/(m K) of tunnelling, which was calculated again with the walls' scattering added to the modes' widths. The values by axis within one grain include tunnelling.", "Tunnelling isn't calculated again for the mean values without four-phonon scattering and with one isotope of each element, but is held at 0.33 W/(m K).", "By the fitted force constants, the lowest optical mode at Γ is 60 cm⁻¹, moving the atoms mostly perpendicular to c, with 35% of its kinetic energy on N, 32% on Co, 20% on Ca and 13% on C; and the lowest mode of the waves that double the cell, at M, is 50 cm⁻¹, moving the atoms mostly perpendicular to c, with 58% of its kinetic energy on Ca, 20% on Co, 11% on C and 10% on N. A mode can be low because its atoms are heavy, so these shares needn't show which atom is held most loosely.", "A separate calculation of its harmonic spectrum, by frozen waves, found no imaginary mode at its own wavevectors."]}, "run_times": {"this_property": ["Drawing of randomly displaced supercells: 3 s on 4 vCPUs (Intel Xeon).", "r²SCAN single point, 74 runs: from 10 s (60 atoms, 2×2×2 k-mesh) to 43 s (100 atoms, 12 k-points) on 16 vCPUs (AMD EPYC), summing to 24 min.", "r²SCAN DFPT permittivity and Born charges with their ground state (20 atoms, 96 k-points, further k-points of its own for the field's response): 23 s on 16 vCPUs (AMD EPYC).", "phono3py and our own script, phonon Boltzmann transport with three-phonon scattering and randomly sampled four-phonon processes, after a fit of force constants to given forces (20 atoms, 225 three-phonon q-points): 11 min on 16 vCPUs (AMD EPYC).", "Together these used 9.3 vCPU-hours."]}}